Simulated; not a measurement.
{"series": "Diffusion of Zr along grain boundaries of Rh (fcc)", "what_changes": "the boundary", "about": "These values are gathered from the members' own records, and the series may have further members that aren't given here. A pair of members is compared in the methods that have both. The methods disagree on it if two put it in opposite orders, each by more than any stated margin, and it's otherwise too close to tell if one is within that margin. Signs are counted likewise. A percentage is null where the mean size is within the margin. Agreement between methods doesn't show that they're right.", "quantities": [{"quantity": "activation energy in the easiest direction, in eV", "methods_and_checks": ["r²SCAN forms and saddles in the DFT code, from a learned potential's search, with the other methods as single points on those structures, scaled to their own lattices. They're at 0 K, with one defect in a small periodic cell. Each activation energy counts from the lowest state in its own cell, so a boundary that binds the mover can have a higher one than the crystal and still carry more. H, B, C, N and O were made to travel only as interstitials. This sort missed its lab check, of activation energies in metals. Differences between guests in one metal were off by 0.41 eV, or 148% of their measured size. Differences between metals' self-diffusion were off by 0.50 eV, or 54% of their measured size. Most guests' measurements are of the triple product, which includes segregation, and were compared with the route's top over the guest in the perfect crystal. The median of three of our higher-energy boundaries stood for a polycrystal. Each was taken in its easiest direction, though a real polycrystal needs the harder ones too."], "members": [{"member": "Σ11 (113)[1-10] symmetric tilt boundary", "r²SCAN": 2.43, "PBEsol": 2.66, "RPBE": 2.25}, {"member": "Σ5 (210)[001] symmetric tilt boundary", "r²SCAN": 2.27, "PBEsol": 2.45, "RPBE": 2.09}, {"member": "Σ5 (310)[001] symmetric tilt boundary", "note": "For Zr in place of Rh, with one Rh vacancy, at the boundary: in this narrow cell it can travel through its periodic image, by a closed row of displaced atoms or by leaving a part of itself behind, which is no lone defect's route. Such forms, and the hops whose proposed paths do so, were set aside. For Zr as an interstitial, or on a site beside an interstitial Rh atom, at the boundary: its highest hop along [001] moves 7 atoms at once, by 8.9 Å in all, in a cell only 9.7 Å wide, so its barrier may depend on that width.", "r²SCAN": 2.19, "PBEsol": 2.35, "RPBE": 1.98}], "agreement": {"margin": 0.05, "all methods": {"on_each_member's_sign": {"agree": 3, "disagree": 0}, "on_each_pair's_order": {"agree": 3, "disagree": 0}}, "PBEsol against r²SCAN": {"on_each_member's_sign": {"agree": 3, "disagree": 0}, "on_each_pair's_order": {"agree": 3, "disagree": 0}, "mean_difference": 0.19, "mean_absolute_difference_as_percent_of_the_mean_size": 8.3, "mean_absolute_difference_in_changes_between_members_as_percent_of_their_mean_size": 29.2}, "RPBE against r²SCAN": {"on_each_member's_sign": {"agree": 3, "disagree": 0}, "on_each_pair's_order": {"agree": 3, "disagree": 0}, "mean_difference": -0.19, "mean_absolute_difference_as_percent_of_the_mean_size": 8.3, "mean_absolute_difference_in_changes_between_members_as_percent_of_their_mean_size": 12.5}}}, {"quantity": "segregation energy of the lowest state, in eV (negative where it's bound)", "methods_and_checks": ["r²SCAN forms and saddles in the DFT code, from a learned potential's search, with the other methods as single points on those structures, scaled to their own lattices. They're at 0 K, with one defect in a small periodic cell. Each activation energy counts from the lowest state in its own cell, so a boundary that binds the mover can have a higher one than the crystal and still carry more. H, B, C, N and O were made to travel only as interstitials. This sort missed its lab check, of activation energies in metals. Differences between guests in one metal were off by 0.41 eV, or 148% of their measured size. Differences between metals' self-diffusion were off by 0.50 eV, or 54% of their measured size. Most guests' measurements are of the triple product, which includes segregation, and were compared with the route's top over the guest in the perfect crystal. The median of three of our higher-energy boundaries stood for a polycrystal. Each was taken in its easiest direction, though a real polycrystal needs the harder ones too."], "members": [{"member": "Σ11 (113)[1-10] symmetric tilt boundary", "r²SCAN": -0.28, "PBEsol": -0.32, "RPBE": -0.26}, {"member": "Σ5 (210)[001] symmetric tilt boundary", "r²SCAN": -0.61, "PBEsol": -0.73, "RPBE": -0.57}, {"member": "Σ5 (310)[001] symmetric tilt boundary", "note": "For Zr in place of Rh, with one Rh vacancy, at the boundary: in this narrow cell it can travel through its periodic image, by a closed row of displaced atoms or by leaving a part of itself behind, which is no lone defect's route. Such forms, and the hops whose proposed paths do so, were set aside. For Zr as an interstitial, or on a site beside an interstitial Rh atom, at the boundary: its highest hop along [001] moves 7 atoms at once, by 8.9 Å in all, in a cell only 9.7 Å wide, so its barrier may depend on that width.", "r²SCAN": -0.88, "PBEsol": -1.01, "RPBE": -0.8}], "agreement": {"margin": 0.05, "all methods": {"on_each_member's_sign": {"agree": 3, "disagree": 0}, "on_each_pair's_order": {"agree": 3, "disagree": 0}}, "PBEsol against r²SCAN": {"on_each_member's_sign": {"agree": 3, "disagree": 0}, "on_each_pair's_order": {"agree": 3, "disagree": 0}, "mean_difference": -0.0967, "mean_absolute_difference_as_percent_of_the_mean_size": 16.4, "mean_absolute_difference_in_changes_between_members_as_percent_of_their_mean_size": 15.0}, "RPBE against r²SCAN": {"on_each_member's_sign": {"agree": 3, "disagree": 0}, "on_each_pair's_order": {"agree": 3, "disagree": 0}, "mean_difference": 0.0467, "mean_absolute_difference_as_percent_of_the_mean_size": 7.9, "mean_absolute_difference_in_changes_between_members_as_percent_of_their_mean_size": 10.0}}}, {"quantity": "activation energy in the easiest direction less the perfect crystal's, in eV", "methods_and_checks": ["r²SCAN forms and saddles in the DFT code, from a learned potential's search, with the other methods as single points on those structures, scaled to their own lattices. They're at 0 K, with one defect in a small periodic cell. Each activation energy counts from the lowest state in its own cell, so a boundary that binds the mover can have a higher one than the crystal and still carry more. H, B, C, N and O were made to travel only as interstitials. This sort missed its lab check, of activation energies in metals. Differences between guests in one metal were off by 0.41 eV, or 148% of their measured size. Differences between metals' self-diffusion were off by 0.50 eV, or 54% of their measured size. Most guests' measurements are of the triple product, which includes segregation, and were compared with the route's top over the guest in the perfect crystal. The median of three of our higher-energy boundaries stood for a polycrystal. Each was taken in its easiest direction, though a real polycrystal needs the harder ones too."], "members": [{"member": "Σ11 (113)[1-10] symmetric tilt boundary", "r²SCAN": -1.04, "PBEsol": -1.14, "RPBE": -0.98}, {"member": "Σ5 (210)[001] symmetric tilt boundary", "r²SCAN": -1.2, "PBEsol": -1.35, "RPBE": -1.13}, {"member": "Σ5 (310)[001] symmetric tilt boundary", "note": "For Zr in place of Rh, with one Rh vacancy, at the boundary: in this narrow cell it can travel through its periodic image, by a closed row of displaced atoms or by leaving a part of itself behind, which is no lone defect's route. Such forms, and the hops whose proposed paths do so, were set aside. For Zr as an interstitial, or on a site beside an interstitial Rh atom, at the boundary: its highest hop along [001] moves 7 atoms at once, by 8.9 Å in all, in a cell only 9.7 Å wide, so its barrier may depend on that width.", "r²SCAN": -1.27, "PBEsol": -1.45, "RPBE": -1.24}], "agreement": {"margin": 0.05, "all methods": {"on_each_member's_sign": {"agree": 3, "disagree": 0}, "on_each_pair's_order": {"agree": 3, "disagree": 0}}, "PBEsol against r²SCAN": {"on_each_member's_sign": {"agree": 3, "disagree": 0}, "on_each_pair's_order": {"agree": 3, "disagree": 0}, "mean_difference": -0.143, "mean_absolute_difference_as_percent_of_the_mean_size": 12.3, "mean_absolute_difference_in_changes_between_members_as_percent_of_their_mean_size": 34.8}, "RPBE against r²SCAN": {"on_each_member's_sign": {"agree": 3, "disagree": 0}, "on_each_pair's_order": {"agree": 3, "disagree": 0}, "mean_difference": 0.0533, "mean_absolute_difference_as_percent_of_the_mean_size": 4.6, "mean_absolute_difference_in_changes_between_members_as_percent_of_their_mean_size": 17.4}}}, {"quantity": "activation energy of that mover's dilute flux in the easiest direction less the perfect crystal's, in eV (with the segregation energy counted)", "methods_and_checks": ["r²SCAN forms and saddles in the DFT code, from a learned potential's search, with the other methods as single points on those structures, scaled to their own lattices. They're at 0 K, with one defect in a small periodic cell. Each activation energy counts from the lowest state in its own cell, so a boundary that binds the mover can have a higher one than the crystal and still carry more. H, B, C, N and O were made to travel only as interstitials. This sort missed its lab check, of activation energies in metals. Differences between guests in one metal were off by 0.41 eV, or 148% of their measured size. Differences between metals' self-diffusion were off by 0.50 eV, or 54% of their measured size. Most guests' measurements are of the triple product, which includes segregation, and were compared with the route's top over the guest in the perfect crystal. The median of three of our higher-energy boundaries stood for a polycrystal. Each was taken in its easiest direction, though a real polycrystal needs the harder ones too."], "members": [{"member": "Σ11 (113)[1-10] symmetric tilt boundary", "r²SCAN": -1.32, "PBEsol": -1.45, "RPBE": -1.24}, {"member": "Σ5 (210)[001] symmetric tilt boundary", "r²SCAN": -1.81, "PBEsol": -2.07, "RPBE": -1.7}, {"member": "Σ5 (310)[001] symmetric tilt boundary", "note": "For Zr in place of Rh, with one Rh vacancy, at the boundary: in this narrow cell it can travel through its periodic image, by a closed row of displaced atoms or by leaving a part of itself behind, which is no lone defect's route. Such forms, and the hops whose proposed paths do so, were set aside. For Zr as an interstitial, or on a site beside an interstitial Rh atom, at the boundary: its highest hop along [001] moves 7 atoms at once, by 8.9 Å in all, in a cell only 9.7 Å wide, so its barrier may depend on that width.", "r²SCAN": -2.15, "PBEsol": -2.46, "RPBE": -2.04}], "agreement": {"margin": 0.05, "all methods": {"on_each_member's_sign": {"agree": 3, "disagree": 0}, "on_each_pair's_order": {"agree": 3, "disagree": 0}}, "PBEsol against r²SCAN": {"on_each_member's_sign": {"agree": 3, "disagree": 0}, "on_each_pair's_order": {"agree": 3, "disagree": 0}, "mean_difference": -0.233, "mean_absolute_difference_as_percent_of_the_mean_size": 13.3, "mean_absolute_difference_in_changes_between_members_as_percent_of_their_mean_size": 21.7}, "RPBE against r²SCAN": {"on_each_member's_sign": {"agree": 3, "disagree": 0}, "on_each_pair's_order": {"agree": 3, "disagree": 0}, "mean_difference": 0.1, "mean_absolute_difference_as_percent_of_the_mean_size": 5.7, "mean_absolute_difference_in_changes_between_members_as_percent_of_their_mean_size": 3.6}}}]}